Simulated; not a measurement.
{"step": "SiHCH3* → CH3* + SiH*", "face": "NiSi(111)", "method": "r²SCAN+rVV10 single points in two plane-wave PAW programs, our DFT code and VASP 6.6.1 (at 600 eV, mostly on its GW or hard potentials, with real-space projectors and from a rough start in RPBE), on a saddle and the minima on its two sides, as rev-vdW-DF2 made them from a learned potential's path. They share the slab of 90 atoms, the k-mesh and the smearing. Both values are without spin, so that they can be compared. rev-vdW-DF2 found no moment at the saddle, though r²SCAN may have a lower, magnetic state. The minima needn't be the lowest states of the reactants and products, and a star marks what is adsorbed. This tests the programs, and says nothing of the functional's own error.", "bonded": {"before": "Si to 1 Ni and 3 Si", "top": "C to 1 Si; Si to 1 Ni and 3 Si", "after": "C to 1 Si; Si to 1 Ni and 3 Si"}, "top_above_the_minimum_before_it_eV": {"our DFT code": 0.696, "VASP": 0.704, "difference": "0.008 eV, 1.1% of their mean size"}, "top_above_the_minimum_after_it_eV": {"our DFT code": 0.734, "VASP": 0.741, "difference": "0.007 eV, 0.9% of their mean size"}, "run_times": ["r²SCAN+rVV10 single point on a slab in our DFT code, with a search for lower electronic states, 3 runs (96 atoms): 194 to 267 s each on 16 vCPUs (AMD EPYC)."]}